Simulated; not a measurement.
{"material": "F-43m SiC(110) on P4₂/mnm ZnF₂(110)", "family": "junctions of semiconductors and insulators", "design": {"substrate": "ZnF2", "film": "SiC", "fit": 1}, "method": "One abrupt interface between two stoichiometric slabs in vacuum, at 0 K, with the film strained to the substrate. Indices are on the axes of each space group's standard setting. Each crystal was relaxed beforehand in r²SCAN+rVV10 in VASP. The learned potential PET-MAD ranked its faces and endings, and with D3 chose the arrangement, and but for magnetic metals and some other magnets set the film's thinning and inner displacements and each slab's far face, which DFT holds as they are. r²SCAN+rVV10 in our DFT code (PAW, 480 eV, dipole correction) relaxed up to 6 Å on each side of the interface, and the same atoms of each slab alone, for up to three pairs of endings. The values are those of the pair with the highest work of separation less the cost of its two cuts, which is the potential's less what the bare slabs gain in DFT. Band edges are those of the unstrained bulk crystals in HSE06, plus any spin–orbit shift from r²SCAN in VASP, lined up by the atoms' potentials in each slab's middle, and followed to the interface along any field there.", "check_against_measurements": {"summary": "The valence offsets were compared with published measurements on 103 pairs, whatever face was measured, and the conduction offsets on 40, many of them derived from measured gaps. They were 0.91 and 0.93 eV off (root mean square). Half of the valence offsets were within 0.38 eV, but 19 missed by over 1 eV, and the worst by 3.9 eV. Sorted afterwards, those with a face that is said to be made neutral by a partly filled plane, or with a warning of a field, did no better than predicting no change, and those with a gap of over 6 eV were about 1.2 eV off. The work and the dipole are unchecked. About a fifth of the library was added after this comparison: most of its magnets, ordered alloys and semimetals, every crystal of over 24 atoms, and those with Pr, Nd or a noble gas.", "properties": {"valence offset": {"bar": "missed, with a mean error in a change of 0.92 eV, against a bar of 0.35 and 1.76 for predicting no change", "least_change_taken_as_resolved": "0.95 eV"}, "conduction offset": {"bar": "missed, with a mean error in a change of 0.70 eV, against a bar of 0.35 and 1.42 for predicting no change", "least_change_taken_as_resolved": "0.95 eV"}}}, "known_limit": "Our DFT code often warns that a k-mesh, which is shifted off Γ, lacks the crystal's symmetry. For 107 bulk crystals with that warning, the HSE06 gaps were within 0.1 eV of VASP's. Its effect on the slabs is untested.", "warnings": ["Nothing tests how far the two crystals would react in time, or whether this interface could be grown. Other faces, endings or oxygen contents can give very different values."], "caution": "Some of these results are doubtful; see the notes after them.", "substrate": {"formula": "ZnF2", "space_group": "P4_2/mnm", "lattice_lengths_A": [4.683, 4.683, 3.132], "face": "(110)", "cells_in_the_ending": 1, "outer_planes_before_relaxing": "F, Zn₂F₂ at 1.3 Å, F at 2.6 Å", "on_the_relaxed_bare_face": "each element's outermost atom lies at a depth of 0.0 Å for F and 1.1 Å for Zn", "hse06_gap_eV": 6.15, "r2scan_rvv10_gap_without_spin_orbit_coupling_eV": 4.2, "spin_orbit_coupling_included": true, "bare_ionisation_energy_eV": 10.35, "bare_electron_affinity_eV": 4.2}, "film": {"formula": "SiC", "space_group": "F-43m", "lattice_lengths_A": [4.35, 4.35, 4.35], "face": "(110)", "cells_in_the_ending": 1, "outer_planes_before_relaxing": "SiC, SiC at 1.5 Å", "on_the_relaxed_bare_face": "each element's outermost atom lies at a depth of 0.0 Å for C and 0.2 Å for Si", "note": "The lattice lengths are the unstrained crystal's, and the bare levels the strained film's.", "hse06_gap_eV": 2.22, "r2scan_rvv10_gap_without_spin_orbit_coupling_eV": 1.68, "spin_orbit_coupling_included": false, "bare_ionisation_energy_eV": 6.84, "bare_electron_affinity_eV": 4.61}, "fit": "3 cells of SiC(110) on 2 of ZnF₂(110), with [1-10] along [001], in 41.5 Å² and 144 atoms; the film is strained by +1.8% and +1.5% in the plane and −0.3% along its normal", "values": {"valence_offset_eV": 3.96, "conduction_offset_eV": 0.03, "work_of_separation_J_per_m2": 2.12, "shortest_distance_across_A": 1.71, "interface_dipole_eV": 0.44, "alignment": "between types I and II, as the two conduction edges are nearly level"}, "standard_errors": {}, "definitions": {"valence_offset_eV": "The film's valence edge less the substrate's.", "conduction_offset_eV": "The film's conduction edge less the substrate's.", "work_of_separation_J_per_m2": "The energy to part the interface into two relaxed slabs, with the film still strained.", "shortest_distance_across_A": "The shortest distance between an atom of the substrate and one of the film.", "interface_dipole_eV": "How far joining raises the film's levels against the substrate's, from where a common vacuum level puts them."}, "search": ["the learned potential PET-MAD, with D3's dispersion, relaxed 32 placings, and has a work of separation of 2.28 J/m² for this one", "ZnF₂ ends, before relaxing and in one cell of its face, in F, Zn₂F₂ at 1.3 Å, F at 2.6 Å", "SiC ends, before relaxing and in one cell of its face, in SiC, SiC at 1.5 Å"], "other_endings": [], "bonding": "shortest distance across 1.71 Å (Si–F, the film's atom first); contacts within 1.17 times their covalent radii and 0.7 Å of both atoms' shortest: Si–F 7.2 per nm² at 1.71–1.74 Å, C–Zn 4.8 per nm² at 1.98–2.04 Å", "structure": {"cell_A": [[3.132, 0.0, 0.0], [0.0, 13.245, 0.0], [0.0, 0.0, 51.2]], "symbols": "F Zn Zn F F F F Zn Zn F F F F Zn Zn F F F F Zn Zn F F F F Zn Zn F F F F Zn Zn F F F F Zn Zn F F F F Zn Zn F F F F Zn Zn F F F F Zn Zn F F F F Zn Zn F F F F Zn Zn F F F Si C Si C Si C Si C Si C Si C Si C Si C Si C Si C Si C Si C Si C Si C Si C Si C Si C Si C Si C Si C Si C Si C Si C Si C Si C Si C Si C Si C Si C Si C Si C Si C Si C Si C Si C Si C", "substrate_atoms": 72, "positions_from_the_learned_potential_A": [[0.0, 13.24, 6.78], [0.0, 3.31, 8.15], [1.57, 0.0, 7.92], [1.57, 2.09, 7.93], [1.57, 4.54, 7.95], [3.13, 0.01, 9.35], [0.0, 3.31, 10.11], [0.0, 13.24, 11.35], [1.57, 3.31, 11.43], [1.57, 5.31, 11.39], [1.57, 1.31, 11.39], [0.0, 3.31, 12.69], [0.0, 0.0, 13.39], [0.0, 3.31, 14.7], [1.57, 0.0, 14.7], [1.57, 2.01, 14.7], [1.57, 4.62, 14.7], [0.0, 0.0, 16.0], [0.0, 3.31, 16.7], [0.0, 0.0, 18.01], [1.57, 3.31, 18.01], [1.57, 5.32, 18.01], [1.57, 1.31, 18.01], [0.0, 3.31, 19.32], [0.0, 0.0, 20.02], [3.08, 3.34, 21.26], [1.59, 0.01, 21.25], [1.53, 2.02, 21.39], [1.51, 4.55, 21.46], [0.06, 0.06, 22.57], [2.98, 3.16, 23.42], [0.32, 12.91, 24.47], [1.43, 2.98, 24.51], [1.09, 5.07, 24.79], [1.71, 1.06, 24.71], [0.57, 2.99, 26.35], [0.0, 6.62, 6.78], [0.0, 9.94, 8.15], [1.57, 6.63, 7.92], [1.57, 8.71, 7.93], [1.57, 11.16, 7.95], [3.13, 6.63, 9.35], [0.0, 9.93, 10.11], [0.0, 6.62, 11.35], [1.57, 9.93, 11.43], [1.57, 11.94, 11.39], [1.57, 7.93, 11.39], [0.0, 9.93, 12.69], [0.0, 6.62, 13.39], [0.0, 9.93, 14.7], [1.57, 6.62, 14.7], [1.57, 8.63, 14.7], [1.57, 11.24, 14.7], [0.0, 6.62, 16.0], [0.0, 9.93, 16.7], [0.0, 6.62, 18.01], [1.57, 9.93, 18.01], [1.57, 11.94, 18.01], [1.57, 7.93, 18.01], [0.0, 9.93, 19.32], [0.0, 6.62, 20.02], [3.13, 9.92, 21.28], [1.52, 6.63, 21.43], [1.56, 8.74, 21.5], [1.57, 11.23, 21.46], [3.07, 6.62, 22.62], [0.46, 9.56, 24.63], [2.63, 5.71, 25.88], [2.02, 10.03, 25.66], [1.95, 11.69, 24.36], [0.63, 7.39, 26.3], [0.52, 11.93, 26.37], [2.18, 6.3, 44.2], [0.61, 7.11, 44.42], [0.61, 8.28, 42.99], [2.18, 4.93, 42.96], [2.18, 6.08, 41.38], [0.61, 7.18, 41.41], [0.61, 8.28, 39.88], [2.18, 4.96, 39.87], [2.18, 6.08, 38.35], [0.61, 7.17, 38.35], [0.61, 8.28, 36.81], [2.18, 4.96, 36.81], [2.18, 6.08, 35.28], [0.61, 7.17, 35.28], [0.61, 8.28, 33.75], [2.18, 4.96, 33.75], [2.18, 6.08, 32.22], [0.61, 7.18, 32.21], [0.61, 8.29, 30.68], [2.18, 4.98, 30.69], [2.19, 6.07, 29.14], [0.61, 7.16, 29.13], [0.6, 8.37, 27.7], [2.22, 4.9, 27.66], [2.18, 1.89, 44.2], [0.61, 2.69, 44.42], [0.61, 3.87, 42.99], [2.18, 0.52, 42.96], [2.18, 1.66, 41.38], [0.61, 2.76, 41.41], [0.61, 3.87, 39.88], [2.18, 0.54, 39.87], [2.18, 1.66, 38.35], [0.61, 2.76, 38.35], [0.61, 3.87, 36.81], [2.18, 0.55, 36.81], [2.18, 1.66, 35.28], [0.61, 2.76, 35.28], [0.61, 3.87, 33.75], [2.18, 0.55, 33.75], [2.18, 1.66, 32.22], [0.61, 2.76, 32.23], [0.62, 3.87, 30.71], [2.18, 0.55, 30.72], [2.18, 1.65, 29.16], [0.62, 2.75, 29.2], [0.65, 3.9, 27.78], [2.16, 0.53, 27.75], [2.18, 10.72, 44.2], [0.61, 11.52, 44.42], [0.61, 12.7, 42.99], [2.18, 9.35, 42.96], [2.18, 10.49, 41.38], [0.61, 11.59, 41.41], [0.61, 12.7, 39.88], [2.18, 9.37, 39.87], [2.18, 10.49, 38.35], [0.61, 11.59, 38.35], [0.61, 12.7, 36.81], [2.18, 9.38, 36.81], [2.18, 10.49, 35.28], [0.61, 11.59, 35.28], [0.61, 12.7, 33.75], [2.18, 9.38, 33.75], [2.18, 10.49, 32.2], [0.61, 11.58, 32.22], [0.61, 12.69, 30.69], [2.18, 9.38, 30.65], [2.17, 10.51, 29.1], [0.6, 11.57, 29.14], [0.59, 12.9, 27.76], [2.16, 9.35, 27.57]], "relaxed_positions_A": [[0.0, 13.24, 6.78], [0.0, 3.31, 8.15], [1.57, 0.0, 7.92], [1.57, 2.09, 7.93], [1.57, 4.54, 7.95], [3.13, 0.01, 9.35], [0.0, 3.31, 10.11], [0.0, 13.24, 11.35], [1.57, 3.31, 11.43], [1.57, 5.31, 11.39], [1.57, 1.31, 11.39], [0.0, 3.31, 12.69], [0.0, 0.0, 13.39], [0.0, 3.31, 14.7], [1.57, 0.0, 14.7], [1.57, 2.01, 14.7], [1.57, 4.62, 14.7], [0.0, 0.0, 16.0], [0.0, 3.31, 16.7], [0.0, 0.0, 18.01], [1.57, 3.31, 18.01], [1.57, 5.32, 18.01], [1.57, 1.31, 18.01], [0.0, 3.31, 19.32], [0.0, 0.0, 20.02], [3.1, 3.34, 21.29], [1.61, 0.02, 21.32], [1.55, 2.03, 21.32], [1.53, 4.58, 21.38], [0.08, 0.06, 22.57], [3.02, 3.2, 23.36], [0.27, 13.01, 24.58], [1.47, 3.08, 24.51], [1.09, 5.1, 24.74], [1.71, 1.15, 24.58], [0.52, 2.99, 26.27], [0.0, 6.62, 6.78], [0.0, 9.94, 8.15], [1.57, 6.63, 7.92], [1.57, 8.71, 7.93], [1.57, 11.16, 7.95], [3.13, 6.63, 9.35], [0.0, 9.93, 10.11], [0.0, 6.62, 11.35], [1.57, 9.93, 11.43], [1.57, 11.94, 11.39], [1.57, 7.93, 11.39], [0.0, 9.93, 12.69], [0.0, 6.62, 13.39], [0.0, 9.93, 14.7], [1.57, 6.62, 14.7], [1.57, 8.63, 14.7], [1.57, 11.24, 14.7], [0.0, 6.62, 16.0], [0.0, 9.93, 16.7], [0.0, 6.62, 18.01], [1.57, 9.93, 18.01], [1.57, 11.94, 18.01], [1.57, 7.93, 18.01], [0.0, 9.93, 19.32], [0.0, 6.62, 20.02], [3.14, 9.93, 21.33], [1.51, 6.63, 21.45], [1.56, 8.73, 21.47], [1.58, 11.22, 21.42], [3.07, 6.64, 22.61], [0.44, 9.61, 24.54], [2.59, 5.75, 25.91], [2.02, 10.06, 25.64], [1.91, 11.79, 24.32], [0.63, 7.39, 26.23], [0.51, 11.86, 26.34], [2.17, 6.28, 44.19], [0.6, 7.08, 44.4], [0.6, 8.26, 42.97], [2.17, 4.91, 42.94], [2.17, 6.05, 41.37], [0.6, 7.15, 41.39], [0.6, 8.26, 39.86], [2.17, 4.93, 39.86], [2.17, 6.05, 38.33], [0.6, 7.15, 38.33], [0.6, 8.26, 36.79], [2.17, 4.94, 36.79], [2.17, 6.05, 35.26], [0.6, 7.15, 35.26], [0.6, 8.26, 33.73], [2.17, 4.94, 33.73], [2.17, 6.06, 32.2], [0.6, 7.15, 32.19], [0.6, 8.27, 30.66], [2.17, 4.95, 30.66], [2.17, 6.05, 29.12], [0.6, 7.14, 29.09], [0.59, 8.36, 27.67], [2.2, 4.87, 27.64], [2.17, 1.86, 44.19], [0.6, 2.67, 44.4], [0.6, 3.84, 42.97], [2.17, 0.49, 42.94], [2.17, 1.64, 41.37], [0.6, 2.74, 41.39], [0.6, 3.84, 39.86], [2.17, 0.52, 39.86], [2.17, 1.64, 38.33], [0.6, 2.73, 38.33], [0.6, 3.84, 36.79], [2.17, 0.52, 36.79], [2.17, 1.64, 35.26], [0.6, 2.73, 35.26], [0.6, 3.84, 33.73], [2.17, 0.52, 33.73], [2.17, 1.63, 32.2], [0.6, 2.73, 32.2], [0.6, 3.84, 30.68], [2.17, 0.53, 30.68], [2.17, 1.61, 29.1], [0.61, 2.71, 29.16], [0.62, 3.86, 27.75], [2.16, 0.51, 27.66], [2.17, 10.69, 44.19], [0.6, 11.5, 44.4], [0.6, 12.67, 42.97], [2.17, 9.32, 42.94], [2.17, 10.47, 41.37], [0.6, 11.57, 41.39], [0.6, 12.67, 39.86], [2.17, 9.35, 39.86], [2.17, 10.47, 38.33], [0.6, 11.56, 38.33], [0.6, 12.67, 36.79], [2.17, 9.35, 36.79], [2.17, 10.47, 35.26], [0.6, 11.56, 35.26], [0.6, 12.67, 33.73], [2.17, 9.35, 33.73], [2.17, 10.46, 32.18], [0.6, 11.55, 32.2], [0.6, 12.67, 30.67], [2.17, 9.35, 30.63], [2.16, 10.49, 29.08], [0.59, 11.55, 29.11], [0.59, 12.85, 27.74], [2.15, 9.33, 27.54]], "largest_force_eV_per_A": 0.066}, "notes_on_the_results": {"warnings": ["Alone, the slab of SiC has states deep in its gap, as a face that isn't fully reconstructed does. Its bare levels, the dipole and the work may therefore be far from a real surface's, and so may the line-up where the crystals hardly bond.", "The joined cell has rearranged, moving an atom of F in ZnF₂ by 2.0 Å, and another search could end elsewhere.", "The crystals have begun to react or mix, and the values include that. These atoms have lost at least half of their shortest bonds to their own crystal, and are bonded to the other: 1 F of ZnF₂ (from Zn to Si)."]}, "run_times": ["structure search with the learned potential PET-MAD and D3 (144 atoms): 303 s on 16 vCPUs (Intel Xeon).", "r²SCAN+rVV10 potentials and edges of a bulk crystal in our DFT code, 2 runs (2 to 6 atoms): 5 to 6 s each on 16 vCPUs (AMD EPYC, Intel Xeon).", "HSE06 band edges of a bulk crystal in our DFT code, 2 runs (2 to 6 atoms): 7 to 8 s each on 16 vCPUs (AMD EPYC, Intel Xeon).", "r²SCAN+rVV10 relaxation of a slab in our DFT code, 3 runs (72 to 144 atoms): 85 to 482 s each on 16 vCPUs (AMD EPYC, Intel Xeon).", "r²SCAN+rVV10 single point of a slab in our DFT code, 3 runs (72 to 144 atoms): 37 to 241 s each on 16 vCPUs (AMD EPYC, Intel Xeon)."]}